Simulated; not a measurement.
{"series": "Adsorption of aromatic rings on TiN(111), with a full layer of O in the places of the next N, and H on one O in three", "what_changes": "the ring", "about": "These values are gathered from the members' own records, and the series may have further members that aren't given here. A pair of members is compared in the methods that have both. The methods disagree on it if two put it in opposite orders, each by more than any stated margin, and it's otherwise too close to tell if one is within that margin. Signs are counted likewise. A percentage is null where the mean size is within the margin. Agreement between methods doesn't show that they're right.", "quantities": [{"quantity": "adsorption energy, in eV", "methods_and_checks": ["Plane-wave PAW DFT, with one adsorbate in a periodic slab's cell. A learned potential proposed the poses, r²SCAN+rVV10 relaxed the best, and the other functionals took its lowest structure, which they relaxed again on metals and left as it was elsewhere, so another form may be lower in them. Each value is for the lowest structure found in which the adsorbate stays whole, counted from the clean slab and the free adsorbate, and is negative for binding. A member that reacted in every start, or in effect in its lowest structure, is missing. Reactions weren't searched for and no barrier was calculated, so a member with no remark on a lower product may be only metastable too. Members can also differ in their cell, as each one's coverage shows, and unlike surfaces in their slab's thickness and in how fully they're ended."], "members": [{"member": "C6H6", "note": "1.1 per nm²; no bond to the surface; its class is unchecked against measurements", "r²SCAN+rVV10": -0.55, "rev-vdW-DF2": -0.48, "vdW-DF2": -0.46}, {"member": "pyridine", "note": "1.1 per nm²; hydrogen-bonded; its class is unchecked against measurements", "r²SCAN+rVV10": -0.82, "rev-vdW-DF2": -0.78, "vdW-DF2": -0.72}, {"member": "pyrrole", "note": "1.1 per nm²; hydrogen-bonded; its class is unchecked against measurements", "r²SCAN+rVV10": -0.67, "rev-vdW-DF2": -0.61, "vdW-DF2": -0.56}, {"member": "thiophene", "note": "1.1 per nm²; no bond to the surface; its class is unchecked against measurements", "r²SCAN+rVV10": -0.53, "rev-vdW-DF2": -0.47, "vdW-DF2": -0.45}, {"member": "imidazole", "note": "1.1 per nm²; hydrogen-bonded; its class is unchecked against measurements", "r²SCAN+rVV10": -0.8, "rev-vdW-DF2": -0.76, "vdW-DF2": -0.69}, {"member": "triazole", "note": "1.1 per nm²; hydrogen-bonded; its class is unchecked against measurements", "r²SCAN+rVV10": -0.93, "rev-vdW-DF2": -0.9, "vdW-DF2": -0.78}, {"member": "benzotriazole", "note": "1.1 per nm²; hydrogen-bonded; its class is unchecked against measurements", "r²SCAN+rVV10": -1.04, "rev-vdW-DF2": -0.97, "vdW-DF2": -0.88}], "agreement": {"margin": 0.05, "all methods": {"on_each_member's_sign": {"agree": 7, "disagree": 0}, "on_each_pair's_order": {"agree": 19, "disagree": 0, "too_close_to_tell": 2}}, "rev-vdW-DF2 against r²SCAN+rVV10": {"on_each_member's_sign": {"agree": 7, "disagree": 0}, "on_each_pair's_order": {"agree": 19, "disagree": 0, "too_close_to_tell": 2}, "mean_difference": 0.0529, "mean_absolute_difference_as_percent_of_the_mean_size": 6.9, "mean_absolute_difference_in_changes_between_members_as_percent_of_their_mean_size": 8.2}, "vdW-DF2 against r²SCAN+rVV10": {"on_each_member's_sign": {"agree": 7, "disagree": 0}, "on_each_pair's_order": {"agree": 19, "disagree": 0, "too_close_to_tell": 2}, "mean_difference": 0.114, "mean_absolute_difference_as_percent_of_the_mean_size": 15.0, "mean_absolute_difference_in_changes_between_members_as_percent_of_their_mean_size": 15.2}}}]}